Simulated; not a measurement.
{"series": "Light impurities in IrSi, at Ir vacancies", "what_changes": "the guest", "about": "These values are gathered from the members' own records, and the series may have further members that aren't given here. A pair of members is compared in the methods that have both. The methods disagree on it if two put it in opposite orders, each by more than any stated margin, and it's otherwise too close to tell if one is within that margin. Signs are counted likewise. A percentage is null where the mean size is within the margin. Agreement between methods doesn't show that they're right.", "quantities": [{"quantity": "the static solution energy from the guest's element, with the removed atom going to its own pure element, in eV", "methods_and_checks": ["Calculated in VASP, in an ideal crystal, at r²SCAN's structures, which began from learned potentials' searches. The other methods are single points. We found no sound measurement for this sort of guest and host, so these values are unchecked."], "members": [{"member": "H", "note": "The guest's element is taken as H₂ gas.", "r²SCAN": 1.75, "r²SCAN+rVV10": 1.79, "PBEsol": 1.67, "RPBE": 1.75}, {"member": "He", "note": "The guest's element is taken as He gas.", "r²SCAN": 3.41, "r²SCAN+rVV10": 3.45, "PBEsol": 3.22, "RPBE": 3.31}, {"member": "C", "note": "The guest's element is taken as diamond, which is not its standard state.", "r²SCAN": 3.86, "r²SCAN+rVV10": 3.93, "PBEsol": 3.86, "RPBE": 3.58}, {"member": "N", "note": "The guest's element is taken as N₂ gas.", "r²SCAN": 1.92, "r²SCAN+rVV10": 1.83, "PBEsol": 1.68, "RPBE": 2.18}, {"member": "O", "note": "The guest's element is taken as O₂ gas.", "r²SCAN": -0.42, "r²SCAN+rVV10": -0.45, "PBEsol": -0.37, "RPBE": -0.04}, {"member": "F", "note": "The guest's element is taken as F₂ gas.", "r²SCAN": -0.07, "r²SCAN+rVV10": -0.07, "PBEsol": 0.14, "RPBE": 0.28}, {"member": "P", "note": "The guest's element is taken as P₂ gas, which is not its standard state. In the lowest interstitial at least one of the host's atoms has left its own site, which may take a high barrier. The values assume that such an atom stays near, though it may go off altogether and leave the guest with a vacancy. By the quicker settings, the guest in the undisturbed crystal lies about 0.9 eV higher, and would have a higher solution energy, a stronger binding to vacancies and perhaps a lower barrier, by up to that much. That vacancy isn't a plain one: with the guest a host atom takes another element's site. Its own record lists a doubt.", "r²SCAN": 1.0, "r²SCAN+rVV10": 0.84, "PBEsol": 0.83, "RPBE": 1.2}, {"member": "S", "note": "The guest's element is taken as S₂ gas, which is not its standard state.", "r²SCAN": 1.85, "r²SCAN+rVV10": 1.71, "PBEsol": 1.43, "RPBE": 1.89}, {"member": "Cl", "note": "The guest's element is taken as Cl₂ gas. Its own record lists a doubt.", "r²SCAN": 3.27, "r²SCAN+rVV10": 3.18, "PBEsol": 3.07, "RPBE": 3.4}, {"member": "Ar", "note": "The guest's element is taken as Ar gas. That vacancy isn't a plain one: with the guest a host atom leaves its site. Its own record lists a doubt.", "r²SCAN": 7.74, "r²SCAN+rVV10": 7.67, "PBEsol": 7.36, "RPBE": 7.71}, {"member": "Br", "note": "The guest's element is taken as Br₂ gas, which is not its standard state. In the lowest interstitial at least one of the host's atoms has left its own site, which may take a high barrier. The values assume that such an atom stays near, though it may go off altogether and leave the guest with a vacancy. Its own record lists a doubt.", "r²SCAN": 4.26, "r²SCAN+rVV10": 4.14, "PBEsol": 3.89, "RPBE": 4.26}, {"member": "I", "note": "The guest's element is taken as I₂ gas, which is not its standard state. In the lowest interstitial at least one of the host's atoms has left its own site, which may take a high barrier. The values assume that such an atom stays near, though it may go off altogether and leave the guest with a vacancy. Its own record lists a doubt.", "r²SCAN": 5.64, "r²SCAN+rVV10": 5.47, "PBEsol": 5.06, "RPBE": 5.43}], "agreement": {"margin": 0.03, "all methods": {"on_each_member's_sign": {"agree": 11, "disagree": 1}, "on_each_pair's_order": {"agree": 62, "disagree": 2, "too_close_to_tell": 2}}, "r²SCAN+rVV10 against r²SCAN": {"on_each_member's_sign": {"agree": 12, "disagree": 0}, "on_each_pair's_order": {"agree": 65, "disagree": 1}, "mean_difference": -0.06, "mean_absolute_difference_as_percent_of_the_mean_size": 2.9, "mean_absolute_difference_in_changes_between_members_as_percent_of_their_mean_size": 3.6}, "PBEsol against r²SCAN": {"on_each_member's_sign": {"agree": 11, "disagree": 1}, "on_each_pair's_order": {"agree": 63, "disagree": 1, "too_close_to_tell": 2}, "mean_difference": -0.198, "mean_absolute_difference_as_percent_of_the_mean_size": 8.2, "mean_absolute_difference_in_changes_between_members_as_percent_of_their_mean_size": 9.6}, "RPBE against r²SCAN": {"on_each_member's_sign": {"agree": 11, "disagree": 1}, "on_each_pair's_order": {"agree": 65, "disagree": 1}, "mean_difference": 0.0617, "mean_absolute_difference_as_percent_of_the_mean_size": 5.6, "mean_absolute_difference_in_changes_between_members_as_percent_of_their_mean_size": 9.1}}}, {"quantity": "the static binding energy of an interstitial guest to the vacancy, positive where they attract, in eV", "methods_and_checks": ["Calculated in VASP, in an ideal crystal, at r²SCAN's structures, which began from learned potentials' searches. The other methods are single points. We found no sound measurement for this sort of guest and host, so these values are unchecked."], "members": [{"member": "H", "r²SCAN": 0.72, "r²SCAN+rVV10": 0.71, "PBEsol": 0.58, "RPBE": 0.66}, {"member": "He", "r²SCAN": 1.91, "r²SCAN+rVV10": 1.92, "PBEsol": 1.81, "RPBE": 1.83}, {"member": "C", "r²SCAN": 0.52, "r²SCAN+rVV10": 0.56, "PBEsol": 0.54, "RPBE": 0.46}, {"member": "N", "r²SCAN": 1.69, "r²SCAN+rVV10": 1.76, "PBEsol": 1.78, "RPBE": 1.61}, {"member": "O", "r²SCAN": 2.37, "r²SCAN+rVV10": 2.41, "PBEsol": 2.28, "RPBE": 2.23}, {"member": "F", "r²SCAN": 2.39, "r²SCAN+rVV10": 2.45, "PBEsol": 2.38, "RPBE": 2.3}, {"member": "P", "note": "In the lowest interstitial at least one of the host's atoms has left its own site, which may take a high barrier. The values assume that such an atom stays near, though it may go off altogether and leave the guest with a vacancy. By the quicker settings, the guest in the undisturbed crystal lies about 0.9 eV higher, and would have a higher solution energy, a stronger binding to vacancies and perhaps a lower barrier, by up to that much. That vacancy isn't a plain one: with the guest a host atom takes another element's site. Its own record lists a doubt.", "r²SCAN": 1.87, "r²SCAN+rVV10": 1.94, "PBEsol": 1.93, "RPBE": 1.79}, {"member": "S", "r²SCAN": 2.27, "r²SCAN+rVV10": 2.38, "PBEsol": 2.46, "RPBE": 2.21}, {"member": "Cl", "note": "Its own record lists a doubt.", "r²SCAN": 3.34, "r²SCAN+rVV10": 3.44, "PBEsol": 3.32, "RPBE": 3.21}, {"member": "Ar", "note": "That vacancy isn't a plain one: with the guest a host atom leaves its site. Its own record lists a doubt.", "r²SCAN+rVV10": 2.32, "PBEsol": 2.48, "RPBE": 2.03}, {"member": "Br", "note": "In the lowest interstitial at least one of the host's atoms has left its own site, which may take a high barrier. The values assume that such an atom stays near, though it may go off altogether and leave the guest with a vacancy. Its own record lists a doubt.", "r²SCAN": 3.41, "r²SCAN+rVV10": 3.51, "PBEsol": 3.5, "RPBE": 3.18}, {"member": "I", "note": "In the lowest interstitial at least one of the host's atoms has left its own site, which may take a high barrier. The values assume that such an atom stays near, though it may go off altogether and leave the guest with a vacancy. Its own record lists a doubt.", "r²SCAN+rVV10": 2.14, "PBEsol": 2.42}]}]}